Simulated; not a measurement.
{"series": "Selective deposition: each precursor on a layer of PhNMe₂ [N,N-dimethylaniline] on bare Ru(0001)", "what_changes": "the precursor", "about": "These values are gathered from the members' own records, and the series may have further members that aren't given here. A pair of members is compared in the methods that have both. The methods disagree on it if two put it in opposite orders, each by more than any stated margin, and it's otherwise too close to tell if one is within that margin. Signs are counted likewise. A percentage is null where the mean size is within the margin. Agreement between methods doesn't show that they're right.", "quantities": [{"quantity": "the whole precursor's adsorption energy on the full layer, in eV", "methods_and_checks": ["Plane-wave PAW DFT on slabs in the DFT code. Learned potentials proposed the structures, r²SCAN+rVV10 converged them, and any other method is a single point on those. Energies have no zero-point terms. Each member has the fastest of its searched reactions, by transition-state theory at 250 °C and 10 Pa, so the sort can change along the series. A product can fall back until its by-product leaves, or until a further step uses it up, which is assumed to take a second. An H atom that splits off an arriving molecule on a metal is assumed not to return. The layer is one packing in a small periodic cell, on an ideal slab, and a missing molecule repeats in every cell. A real layer has a range of gaps, and boundaries and dirt, and can spread aside to make room. A co-reactant can also change it, as by hydrolysing a silane's remaining ligands. So these numbers don't say whether a real film grows. No barrier in a layer has been checked against a measurement. Forty cases on layers were searched again, from another seed and with twice the effort. In r²SCAN+rVV10, 76 bound states moved by 0.06 eV on average (5% of the binding), and three were lower by 0.2 to 0.9 eV. 126 reactions' tops moved by 0.15 eV (13% of their mean distance from the gas's level): 12 were lower by 0.2 to 1.3 eV, and 14 higher by 0.2 to 1.0. So the fastest rate at 250 °C moved over a hundredfold on 17 of 75 faces. Both searches share their potentials and their rules for sites, and can miss the same path. These are calculated steps on ideal slabs, and no forecast of whether or where a film grows, even where the methods agree. A rule that we built on such steps called 22 of 50 published cases of selective deposition rightly (44%), where always saying “no selectivity” gets 25."], "members": [{"member": "Hf(NMe₂)₄ [tetrakis(dimethylamido)hafnium]", "r²SCAN+rVV10": -0.93, "rev-vdW-DF2": -0.77, "optB88-vdW": -1.05}, {"member": "HfCl₄ [hafnium tetrachloride]", "r²SCAN+rVV10": -0.7, "rev-vdW-DF2": -0.51, "optB88-vdW": -0.69}, {"member": "HfCp(NMe₂)₃ [(cyclopentadienyl)tris(dimethylamido)hafnium]", "r²SCAN+rVV10": -0.87, "rev-vdW-DF2": -0.67, "optB88-vdW": -0.95}, {"member": "Ru(EtCp)₂ [bis(ethylcyclopentadienyl)ruthenium]", "r²SCAN+rVV10": -0.89, "rev-vdW-DF2": -0.73, "optB88-vdW": -0.98}, {"member": "Ru(tmm)(CO)₃ [tricarbonyl(trimethylenemethane)ruthenium]", "r²SCAN+rVV10": -0.61, "rev-vdW-DF2": -0.47, "optB88-vdW": -0.68}, {"member": "RuO₄ [ruthenium tetroxide]", "r²SCAN+rVV10": -2.67, "rev-vdW-DF2": -2.14, "optB88-vdW": -2.31}], "agreement": {"margin": 0.1, "all methods": {"on_each_member's_sign": {"agree": 6, "disagree": 0}, "on_each_pair's_order": {"agree": 11, "disagree": 0, "too_close_to_tell": 4}}, "rev-vdW-DF2 against r²SCAN+rVV10": {"on_each_member's_sign": {"agree": 6, "disagree": 0}, "on_each_pair's_order": {"agree": 11, "disagree": 0, "too_close_to_tell": 4}, "mean_difference": 0.23, "mean_absolute_difference_as_percent_of_the_mean_size": 20.7, "mean_absolute_difference_in_changes_between_members_as_percent_of_their_mean_size": 19.1}, "optB88-vdW against r²SCAN+rVV10": {"on_each_member's_sign": {"agree": 6, "disagree": 0}, "on_each_pair's_order": {"agree": 11, "disagree": 0, "too_close_to_tell": 4}, "mean_difference": 0.00167, "mean_absolute_difference_as_percent_of_the_mean_size": 10.9, "mean_absolute_difference_in_changes_between_members_as_percent_of_their_mean_size": 24.6}}}, {"quantity": "the energy of the fastest reaction's top on the full layer, from the reactants, in eV", "methods_and_checks": ["Plane-wave PAW DFT on slabs in the DFT code. Learned potentials proposed the structures, r²SCAN+rVV10 converged them, and any other method is a single point on those. Energies have no zero-point terms. Each member has the fastest of its searched reactions, by transition-state theory at 250 °C and 10 Pa, so the sort can change along the series. A product can fall back until its by-product leaves, or until a further step uses it up, which is assumed to take a second. An H atom that splits off an arriving molecule on a metal is assumed not to return. The layer is one packing in a small periodic cell, on an ideal slab, and a missing molecule repeats in every cell. A real layer has a range of gaps, and boundaries and dirt, and can spread aside to make room. A co-reactant can also change it, as by hydrolysing a silane's remaining ligands. So these numbers don't say whether a real film grows. No barrier in a layer has been checked against a measurement. Forty cases on layers were searched again, from another seed and with twice the effort. In r²SCAN+rVV10, 76 bound states moved by 0.06 eV on average (5% of the binding), and three were lower by 0.2 to 0.9 eV. 126 reactions' tops moved by 0.15 eV (13% of their mean distance from the gas's level): 12 were lower by 0.2 to 1.3 eV, and 14 higher by 0.2 to 1.0. So the fastest rate at 250 °C moved over a hundredfold on 17 of 75 faces. Both searches share their potentials and their rules for sites, and can miss the same path. These are calculated steps on ideal slabs, and no forecast of whether or where a film grows, even where the methods agree. A rule that we built on such steps called 22 of 50 published cases of selective deposition rightly (44%), where always saying “no selectivity” gets 25."], "members": [{"member": "Hf(NMe₂)₄ [tetrakis(dimethylamido)hafnium]", "note": "Hf(NMe₂)₄ → C₈H₂₃HfN₄* + H*, by C–H scission. Somewhere on its path inhibitors have moved across the face, with no barrier calculated for that.", "r²SCAN+rVV10": 0.52, "rev-vdW-DF2": 0.78, "optB88-vdW": 0.6}, {"member": "HfCl₄ [hafnium tetrachloride]", "note": "HfCl₄ → HfCl₃* + Cl*. Its top is a constrained structure, and no saddle. Somewhere on its path inhibitors have moved across the face, with no barrier calculated for that.", "r²SCAN+rVV10": 0.88, "rev-vdW-DF2": 1.03, "optB88-vdW": 0.62}, {"member": "HfCp(NMe₂)₃ [(cyclopentadienyl)tris(dimethylamido)hafnium]", "note": "HfCp(NMe₂)₃ → C₁₁H₂₂HfN₃* + H*, by C–H scission. Its product has a HfC₁₁H₂₂N₃ with no bond to the face or the layer. Whether that would stay wasn't calculated.", "r²SCAN+rVV10": 0.6, "rev-vdW-DF2": 0.77, "optB88-vdW": 0.57}, {"member": "Ru(EtCp)₂ [bis(ethylcyclopentadienyl)ruthenium]", "note": "Ru(EtCp)₂ → C₁₄H₁₇Ru* + H*, by C–H scission.", "r²SCAN+rVV10": 0.76, "rev-vdW-DF2": 0.93, "optB88-vdW": 0.84}, {"member": "Ru(tmm)(CO)₃ [tricarbonyl(trimethylenemethane)ruthenium]", "note": "Ru(tmm)(CO)₃ → Ru(tmm)(CO)₂* + CO*. Its top is a constrained structure, and no saddle. Somewhere on its path inhibitors have moved across the face, with no barrier calculated for that.", "r²SCAN+rVV10": 0.61, "rev-vdW-DF2": 0.96, "optB88-vdW": 0.77}, {"member": "RuO₄ [ruthenium tetroxide]", "note": "RuO₄ → RuO₃* + O*, where the product has changes beyond this equation (1 more O parted from the Ru). Its top is a constrained structure, and no saddle. Somewhere on its path inhibitors have moved across the face, with no barrier calculated for that. Somewhere on its path other bonds changed too, or an inhibitor was pushed up.", "r²SCAN+rVV10": -2.65, "rev-vdW-DF2": -2.04, "optB88-vdW": -2.38}], "agreement": {"margin": 0.1, "all methods": {"on_each_member's_sign": {"agree": 6, "disagree": 0}, "on_each_pair's_order": {"agree": 7, "disagree": 2, "too_close_to_tell": 6}}, "rev-vdW-DF2 against r²SCAN+rVV10": {"on_each_member's_sign": {"agree": 6, "disagree": 0}, "on_each_pair's_order": {"agree": 9, "disagree": 0, "too_close_to_tell": 6}, "mean_difference": 0.285, "mean_absolute_difference_as_percent_of_the_mean_size": 28.4, "mean_absolute_difference_in_changes_between_members_as_percent_of_their_mean_size": 15.9}, "optB88-vdW against r²SCAN+rVV10": {"on_each_member's_sign": {"agree": 6, "disagree": 0}, "on_each_pair's_order": {"agree": 7, "disagree": 2, "too_close_to_tell": 6}, "mean_difference": 0.05, "mean_absolute_difference_as_percent_of_the_mean_size": 14.6, "mean_absolute_difference_in_changes_between_members_as_percent_of_their_mean_size": 17.5}}}, {"quantity": "the whole precursor's adsorption energy on the layer with one molecule missing, in eV", "methods_and_checks": ["Plane-wave PAW DFT on slabs in the DFT code. Learned potentials proposed the structures, r²SCAN+rVV10 converged them, and any other method is a single point on those. Energies have no zero-point terms. Each member has the fastest of its searched reactions, by transition-state theory at 250 °C and 10 Pa, so the sort can change along the series. A product can fall back until its by-product leaves, or until a further step uses it up, which is assumed to take a second. An H atom that splits off an arriving molecule on a metal is assumed not to return. The layer is one packing in a small periodic cell, on an ideal slab, and a missing molecule repeats in every cell. A real layer has a range of gaps, and boundaries and dirt, and can spread aside to make room. A co-reactant can also change it, as by hydrolysing a silane's remaining ligands. So these numbers don't say whether a real film grows. No barrier in a layer has been checked against a measurement. Forty cases on layers were searched again, from another seed and with twice the effort. In r²SCAN+rVV10, 76 bound states moved by 0.06 eV on average (5% of the binding), and three were lower by 0.2 to 0.9 eV. 126 reactions' tops moved by 0.15 eV (13% of their mean distance from the gas's level): 12 were lower by 0.2 to 1.3 eV, and 14 higher by 0.2 to 1.0. So the fastest rate at 250 °C moved over a hundredfold on 17 of 75 faces. Both searches share their potentials and their rules for sites, and can miss the same path. These are calculated steps on ideal slabs, and no forecast of whether or where a film grows, even where the methods agree. A rule that we built on such steps called 22 of 50 published cases of selective deposition rightly (44%), where always saying “no selectivity” gets 25."], "members": [{"member": "Hf(NMe₂)₄ [tetrakis(dimethylamido)hafnium]", "r²SCAN+rVV10": -2.49, "rev-vdW-DF2": -1.85, "optB88-vdW": -1.99}, {"member": "HfCl₄ [hafnium tetrachloride]", "r²SCAN+rVV10": -3.31, "rev-vdW-DF2": -2.79, "optB88-vdW": -2.83}, {"member": "HfCp(NMe₂)₃ [(cyclopentadienyl)tris(dimethylamido)hafnium]", "r²SCAN+rVV10": -1.41, "rev-vdW-DF2": -1.12, "optB88-vdW": -1.43}, {"member": "Ru(EtCp)₂ [bis(ethylcyclopentadienyl)ruthenium]", "r²SCAN+rVV10": -1.16, "rev-vdW-DF2": -0.88, "optB88-vdW": -1.12}, {"member": "Ru(tmm)(CO)₃ [tricarbonyl(trimethylenemethane)ruthenium]", "r²SCAN+rVV10": -1.03, "rev-vdW-DF2": -0.73, "optB88-vdW": -0.77}, {"member": "RuO₄ [ruthenium tetroxide]", "r²SCAN+rVV10": -4.78, "rev-vdW-DF2": -4.16, "optB88-vdW": -4.25}], "agreement": {"margin": 0.1, "all methods": {"on_each_member's_sign": {"agree": 6, "disagree": 0}, "on_each_pair's_order": {"agree": 15, "disagree": 0}}, "rev-vdW-DF2 against r²SCAN+rVV10": {"on_each_member's_sign": {"agree": 6, "disagree": 0}, "on_each_pair's_order": {"agree": 15, "disagree": 0}, "mean_difference": 0.442, "mean_absolute_difference_as_percent_of_the_mean_size": 18.7, "mean_absolute_difference_in_changes_between_members_as_percent_of_their_mean_size": 11.5}, "optB88-vdW against r²SCAN+rVV10": {"on_each_member's_sign": {"agree": 6, "disagree": 0}, "on_each_pair's_order": {"agree": 15, "disagree": 0}, "mean_difference": 0.298, "mean_absolute_difference_as_percent_of_the_mean_size": 12.9, "mean_absolute_difference_in_changes_between_members_as_percent_of_their_mean_size": 16.6}}}, {"quantity": "the energy of the fastest reaction's top on the layer with one molecule missing, from the reactants, in eV", "methods_and_checks": ["Plane-wave PAW DFT on slabs in the DFT code. Learned potentials proposed the structures, r²SCAN+rVV10 converged them, and any other method is a single point on those. Energies have no zero-point terms. Each member has the fastest of its searched reactions, by transition-state theory at 250 °C and 10 Pa, so the sort can change along the series. A product can fall back until its by-product leaves, or until a further step uses it up, which is assumed to take a second. An H atom that splits off an arriving molecule on a metal is assumed not to return. The layer is one packing in a small periodic cell, on an ideal slab, and a missing molecule repeats in every cell. A real layer has a range of gaps, and boundaries and dirt, and can spread aside to make room. A co-reactant can also change it, as by hydrolysing a silane's remaining ligands. So these numbers don't say whether a real film grows. No barrier in a layer has been checked against a measurement. Forty cases on layers were searched again, from another seed and with twice the effort. In r²SCAN+rVV10, 76 bound states moved by 0.06 eV on average (5% of the binding), and three were lower by 0.2 to 0.9 eV. 126 reactions' tops moved by 0.15 eV (13% of their mean distance from the gas's level): 12 were lower by 0.2 to 1.3 eV, and 14 higher by 0.2 to 1.0. So the fastest rate at 250 °C moved over a hundredfold on 17 of 75 faces. Both searches share their potentials and their rules for sites, and can miss the same path. These are calculated steps on ideal slabs, and no forecast of whether or where a film grows, even where the methods agree. A rule that we built on such steps called 22 of 50 published cases of selective deposition rightly (44%), where always saying “no selectivity” gets 25."], "members": [{"member": "Hf(NMe₂)₄ [tetrakis(dimethylamido)hafnium]", "note": "Hf(NMe₂)₄ → C₈H₂₃HfN₄* + H*, by C–H scission.", "r²SCAN+rVV10": -2.11, "rev-vdW-DF2": -1.49, "optB88-vdW": -1.53}, {"member": "HfCl₄ [hafnium tetrachloride]", "note": "HfCl₄ → HfCl₃* + Cl*. Its top is a constrained structure, and no saddle.", "r²SCAN+rVV10": -3.25, "rev-vdW-DF2": -2.74, "optB88-vdW": -2.74}, {"member": "HfCp(NMe₂)₃ [(cyclopentadienyl)tris(dimethylamido)hafnium]", "note": "HfCp(NMe₂)₃ → C₁₁H₂₂HfN₃* + H*, by C–H scission.", "r²SCAN+rVV10": -1.4, "rev-vdW-DF2": -1.03, "optB88-vdW": -1.11}, {"member": "Ru(EtCp)₂ [bis(ethylcyclopentadienyl)ruthenium]", "note": "Ru(EtCp)₂ → C₁₄H₁₇Ru* + H*, by C–H scission. Its top is a constrained structure, and no saddle.", "r²SCAN+rVV10": -1.17, "rev-vdW-DF2": -0.86, "optB88-vdW": -1.05}, {"member": "Ru(tmm)(CO)₃ [tricarbonyl(trimethylenemethane)ruthenium]", "note": "Ru(tmm)(CO)₃ → Ru(tmm)(CO)₂* + CO*.", "r²SCAN+rVV10": -4.26, "rev-vdW-DF2": -3.62, "optB88-vdW": -3.47}, {"member": "RuO₄ [ruthenium tetroxide]", "note": "RuO₄ → its products* (Ru–O parted). It's taken to have no barrier, which DFT didn't test."}], "agreement": {"margin": 0.1, "all methods": {"on_each_member's_sign": {"agree": 5, "disagree": 0}, "on_each_pair's_order": {"agree": 9, "disagree": 0, "too_close_to_tell": 1}}, "rev-vdW-DF2 against r²SCAN+rVV10": {"on_each_member's_sign": {"agree": 5, "disagree": 0}, "on_each_pair's_order": {"agree": 10, "disagree": 0}, "mean_difference": 0.49, "mean_absolute_difference_as_percent_of_the_mean_size": 20.1, "mean_absolute_difference_in_changes_between_members_as_percent_of_their_mean_size": 11.3}, "optB88-vdW against r²SCAN+rVV10": {"on_each_member's_sign": {"agree": 5, "disagree": 0}, "on_each_pair's_order": {"agree": 9, "disagree": 0, "too_close_to_tell": 1}, "mean_difference": 0.458, "mean_absolute_difference_as_percent_of_the_mean_size": 18.8, "mean_absolute_difference_in_changes_between_members_as_percent_of_their_mean_size": 20.3}}}]}